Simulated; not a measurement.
{"property": "ideal strength in uniaxial strain", "host": "WC", "host_structure": "WC-type", "load": "uniaxial strain normal to (1 1 -2 0)", "series": ["Ideal strengths of WC-type WC", "The ideal strength of WC-type crystals in uniaxial strain normal to (1 1 -2 0)"], "definition": "The crystal is stretched along z, the normal to (1 1 -2 0), with that plane's lattice held, as in a film on a rigid substrate. Its atoms relax, and its planes may slide. The x axis is along [0 0 0 1]. The ideal strength is the first peak of the true stress against the engineering strain, along a path that keeps the cell's periodicity and the symmetry that the load leaves. It is an upper bound for a crystal with no defects, and real ones usually fail far below it.", "method": "r²SCAN, PBEsol and RPBE each relaxed the crystal and followed its own path, in VASP 6.6.1 (a patched build), in a cell of 2 atoms with 9,261 k-points and Methfessel–Paxton smearing of 0.2 eV. All values are from plane waves to 600 eV and the PAW datasets W_sv_GW and C_GW_new. Stresses were corrected for the basis's Pulay stress. An optimiser of ours relaxed whatever the load's symmetry leaves free, until what was left should change the stress by about 1% or 0.02 GPa, though a point, even the peak, can be some 6% high where the crystal is about to give way. The highest point was then nudged, within that symmetry, and relaxed again more tightly. A fall of under 2% or 0.12 GPa isn't counted as a peak. The peak is the highest calculated point, so its strain can be off by half a step, and its stress can be about 2% low. The runs had no spin, and at the highest stress a start from parallel moments found no lower state. r²SCAN's path was tested near its highest stress, and further back if it was unstable there. The test took the phonons by finite displacements (Phonopy), at the 16 wavevectors of a supercell of 32 atoms with 216 k-points, and long waves in every direction from the elastic constants under that stress. It misses instabilities at other wavevectors, and any that has healed by that strain. Wavevectors are in the conventional cell's reciprocal vectors. There is no spin–orbit coupling, zero-point motion or temperature.", "known_errors": "Values of this sort haven't been checked against measurements. In a sample of cases, a finer k-mesh with less smearing moved most peaks by under 1%, but several metals' by up to 7%. Where a curve pauses, the mesh can also decide whether that pause counts as the first peak, and so change the value severalfold. Single points in a second code, our DFT code, on the same structures gave most peak stresses within 2%, and all over 1 GPa within 6%. A metal's first slope is less certain than its peak. ", "peak_stress_GPa": {"r2SCAN": 78.3, "PBEsol": 78.9, "RPBE": 70.9}, "agreement": "The methods span 8 GPa, or 11% of their mean size.", "strain_at_the_peak_percent": {"r2SCAN": 27.0, "PBEsol": 27.0, "RPBE": 27.0}, "how_the_path_ends": {"r2SCAN, PBEsol and RPBE": "The stress passes through a smooth peak."}, "earlier_instability": "In r²SCAN no tested phonon or long wave is clearly unstable at a strain of 21.0%, where the stress is 96% of its highest.", "peak_stress_over_modulus_under_this_load_r2SCAN": 0.106, "unstrained_crystal": {"space_group": "P-6m2 (187)", "conventional_cell_to_which_the_indices_refer": {"r2SCAN": {"a_ang": 2.912, "c_ang": 2.836, "gamma": 120.0}, "PBEsol": {"a_ang": 2.899, "c_ang": 2.828, "gamma": 120.0}, "RPBE": {"a_ang": 2.933, "c_ang": 2.857, "gamma": 120.0}}, "modulus_under_this_load_from_the_elastic_constants_r2SCAN_GPa": 737, "the_same_from_a_parabola_through_the_path's_first_three_points_r2SCAN_GPa": 733, "structure_r2SCAN": {"cell_ang": [[0.0, 2.522, 1.456], [0.0, -2.522, 1.456], [2.836, 0.0, 0.0]], "atoms_ang": ["W 0.000 0.000 0.000", "C 1.418 -0.841 1.456"]}}, "path_r2SCAN": {"columns": ["strain_percent", "stress_GPa", "energy_meV_per_atom", "volume_change_percent", "the_W–C_bond_that_stretches_most_ang"], "rows": ["0.0 | 0.0 | 0.0 | 0.0 | 2.199", "1.2 | 8.47 | 3.3 | 1.2 | 2.209", "3.0 | 19.9 | 20.1 | 3.0 | 2.225", "6.0 | 35.9 | 75.1 | 6.0 | 2.253", "9.0 | 48.6 | 157.9 | 9.0 | 2.282", "12.0 | 58.8 | 263.0 | 12.0 | 2.313", "15.0 | 66.3 | 385.2 | 15.0 | 2.345", "18.0 | 71.7 | 519.8 | 18.0 | 2.378", "21.0 | 75.3 | 663.3 | 21.0 | 2.413", "24.0 | 77.5 | 812.5 | 24.0 | 2.45", "27.0 | 78.3 | 964.6 | 27.0 | 2.487", "30.0 | 78.0 | 1117.2 | 30.0 | 2.526", "33.0 | 76.8 | 1268.4 | 33.0 | 2.565", "36.0 | 74.8 | 1416.3 | 36.0 | 2.605"]}, "tests_of_stability_r2SCAN": {"columns": ["strain_percent", "lowest_phonon", "stiffness_of_the_softest_long_wave_GPa"], "rows": ["21.0 | 2.56 THz at q = (0.5, -0.5, 0) | 61.6"]}, "path_PBEsol_strain_percent_and_stress_GPa": "0.0 0.02; 1.2 8.42; 3.0 19.8; 6.0 35.7; 9.0 48.5; 12.0 58.5; 15.0 66.1; 18.0 71.6; 21.0 75.5; 24.0 77.9; 27.0 78.9; 30.0 78.8; 33.0 77.9; 36.0 76.3", "path_RPBE_strain_percent_and_stress_GPa": "0.0 -0.01; 1.2 7.78; 3.0 18.3; 6.0 32.9; 9.0 44.5; 12.0 53.6; 15.0 60.3; 18.0 65.2; 21.0 68.4; 24.0 70.3; 27.0 70.9; 30.0 70.4; 33.0 69.2", "at_the_highest_stress_r2SCAN": {"space_group": "Amm2 (38)", "stresses_xx_yy_zz_yz_xz_xy_GPa_tension_positive": [20.0, 35.1, 78.3, 0.0, 0.0, 0.0], "bonds_in_the_cell_with_their_lengths_unstrained_and_here_ang": ["4 W–C: 2.20 to 2.49", "2 W–C: 2.20 to 2.18"], "structure": {"cell_ang": [[0.0, 2.522, 1.849], [0.0, -2.522, 1.849], [2.836, 0.0, 0.0]], "atoms_ang": ["W 0.000 0.015 0.000", "C 1.418 -0.855 1.849"]}}, "run_times": ["r²SCAN relaxation of the crystal, in VASP (2 atoms): 256 s on 16 vCPUs (AMD EPYC).", "r²SCAN relaxations along the path, in VASP (2 atoms): 1,152 s on 16 vCPUs (AMD EPYC).", "r²SCAN single point at the peak, and a trial of moments, in VASP (2 atoms): 324 s on 16 vCPUs (AMD EPYC).", "r²SCAN phonons and stiffness of the unstrained crystal, in VASP (32 atoms): 1,684 s on 32 vCPUs (Intel Xeon).", "r²SCAN phonons and stiffness of the strained crystal, in VASP (32 atoms): 4,434 s on 32 vCPUs (Intel Xeon).", "PBEsol relaxation of the crystal, in VASP (2 atoms): 64 s on 16 vCPUs (AMD EPYC).", "PBEsol relaxations along the path, in VASP (2 atoms): 513 s on 16 vCPUs (Intel Xeon).", "RPBE relaxation of the crystal, in VASP (2 atoms): 47 s on 16 vCPUs (AMD EPYC).", "RPBE relaxations along the path, in VASP (2 atoms): 595 s on 16 vCPUs (AMD EPYC)."]}